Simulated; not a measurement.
{"formula": "Sc2Pd3Sn2", "space_group": "R3m", "property": "orbital make-up of the electronic states", "method": {"name": "r²SCAN, with Löwdin's projections of the states", "program": "our DFT code", "known_error": "In our tests on 61 crystals, our DFT code and VASP agreed within 0.05 eV on a centre and 1 point on a share nine times in ten, but another choice of orbitals often changes a share by 10 to 60% of itself, and typically moves a centre by 0.1 eV, or by 0.3 for an early metal's d and 0.7 for a metal's p."}, "notes": ["Our DFT code projects the states on free atoms' orbitals, made orthogonal by Löwdin's method, and our own script averages over energy, so counts and shares are approximate.", "A shell's centre is the mean energy of the middle 80% of its filled states, over all its element's atoms, and its marks are the means around their 10% and 90% points. Its count includes its share of the bonds, so a formally empty shell has one too.", "Energies are from the Fermi level, and states are counted down to −12 eV, or −17 for Sc 3d, Sn 5s and Sn 5p. A shell may have gaps between its marks, so its centre is a mean and needn't be a level. Weight in a distant band can pull a mark far out, and the centre too.", "Densities of states are of both spins, and are converged to about 5%, except beside narrow peaks and in dips. Those at the Fermi level are averaged over about 0.1 eV, so beside a steep edge they take in its tail.", "The rest of the states lies in shells that aren't named, such as most elements' outer s, or in no orbital, as between the atoms. Most metals' empty p shells aren't projected on, so their neighbours' counts and shares take in part of that weight.", "The d shell of Sc is wide enough to take in part of the neighbours' states, so its weight in the filled states and at the Fermi level can be too high.", "These states are calculated without spin–orbit coupling, which would split Sn 5p."], "structure": {"cell": {"a": 4.567, "c": 22.297}, "sites": [["Sc", "3a", 0, 0, 0], ["Sc", "3a", 0, 0, 0.4914], ["Pd", "3a", 0, 0, 0.1218], ["Pd", "3a", 0, 0, 0.6206], ["Pd", "3a", 0, 0, 0.8723], ["Sn", "3a", 0, 0, 0.2488], ["Sn", "3a", 0, 0, 0.7443]], "relaxed_in": "r²SCAN", "starting_structure": "a guess, made by putting other elements into another crystal's structure, and relaxing or resizing it with learned potentials"}, "values": {"filled_shells": {"Sc 3d": {"electrons_per_atom": 1.7, "centre_eV": -2.28, "lower_mark_eV": -5.6, "upper_mark_eV": -0.2}, "Pd 4d": {"electrons_per_atom": 9.3, "centre_eV": -3.55, "lower_mark_eV": -4.7, "upper_mark_eV": -2.2}, "Sn 5s": {"electrons_per_atom": 1.4, "centre_eV": -7.83, "lower_mark_eV": -9.1, "upper_mark_eV": -2.6}, "Sn 5p": {"electrons_per_atom": 3.1, "centre_eV": -2.88, "lower_mark_eV": -5.2, "upper_mark_eV": -0.4}}, "states_at_the_fermi_level_per_eV_per_atom": 0.67, "mean_states_per_eV_per_atom_in_ranges_from_the_fermi_level": {"−1.5 to 0 eV": 0.52, "−0.3 to 0 eV": 0.67, "0 to 0.3 eV": 0.52, "0 to 1.5 eV": 0.36}, "shares_at_the_fermi_level_percent": {"Sc 3d": 36, "Sn 5p": 32, "Pd 4d": 25, "Sn 5s": 1, "the rest": 6}, "states_at_the_fermi_level_per_eV_per_atom_of_its_element": {"Sc 3d": 0.84, "Pd 4d": 0.39, "Sn 5s": 0.028, "Sn 5p": 0.75}}, "ground_state": {"method": "r²SCAN", "program": "our DFT code", "energy_above_hull_meV_per_atom": 0, "magnetic_order": "none"}, "notes_on_the_results": {"notes": ["Within 1.5 eV of the Fermi level the density of states, per eV and atom and averaged over about 0.1 eV, is highest (0.71) at −0.10 eV. It stays above half of that from −0.58 to +0.33 eV. Within 1.5 eV of the Fermi level it is lowest (0.24) at +0.90 eV."]}, "run_times": {"this_property": ["Our DFT code, r²SCAN single point with density of states (7 atoms, 9×9×9 k-mesh, 17×17×17 k-mesh for the density of states): 40 s on 16 vCPUs (AMD EPYC)."]}}